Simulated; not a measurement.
{"formula": "La2ScTaO7", "space_group": "Imma", "property": "pair of antisites", "of": {"defect": "Sc and Ta on each other's sites", "charge": 0}, "method": {"name": "r²SCAN supercell, relaxed in a fixed cell", "program": "dft", "known_error": "It wasn't checked against measurement; in our tests larger cells changed it by up to 0.52 eV, and may change it by more where the two atoms aren't neighbours or leave their sites."}, "notes": ["Two nearby atoms of unlike elements, from among La, Sc and Ta, were exchanged in a supercell of 88 atoms that repeats every 10.7 Å, and all atoms were relaxed in the fixed cell.", "Only the neutral defect was calculated, though in a crystal with a gap a charged one may cost less.", "An element's sites are numbered in the order in which the structure lists them.", "The values leave out spin–orbit coupling.", "The remaining notes are on the crystal's structure and ground state.", "In a wide-gap oxide of Ti, V, Nb, Ta, Mo or W, the gap in r²SCAN is typically 0 to 15% below the measured edge of absorption, by our tests."], "caution": "Some of these results are doubtful; see the notes after them.", "values": {"energy_to_exchange_two_nearby_atoms_eV": -0.12}, "structure": {"cell": {"a": 7.511, "b": 7.59, "c": 10.667}, "sites": [["La", "4a", 0, 0, 0], ["La", "4c", 0.25, 0.25, 0.25], ["Sc", "4d", 0.25, 0.25, 0.75], ["Ta", "4b", 0, 0, 0.5], ["O", "4e", 0, 0.25, 0.1281], ["O", "4e", 0, 0.25, 0.4371], ["O", "4e", 0, 0.25, 0.8415], ["O", "16j", 0.1931, 0.0375, 0.624]], "relaxed_in": "r²SCAN", "starting_structure": "a guess, made by putting other elements into another crystal's structure, and relaxing or resizing it with learned potentials"}, "ground_state": {"method": "r²SCAN", "program": "dft", "energy_above_hull_meV_per_atom": 0, "magnetic_order": "none"}, "notes_on_the_results": {"notes": ["The cheapest pair is Sc–Ta (3.77 Å), whose exchange takes −0.12 eV. Since that is below zero, the crystal is lower with some atoms exchanged than in this order.", "The mean distance to the atoms that were nearest to each site goes from 2.13 to 2.01 Å with Ta on Sc's site (6 O) and from 1.99 to 2.11 Å with Sc on Ta's site (6 O).", "The crystal's gap in r²SCAN is 3.97 eV, and the swap leaves no level deep in it, and no free electrons or holes.", "A learned potential (PET-OMat) gave DFT its first guess, and found no other low minimum by pushing the atoms around this pair, leaving aside any in which it goes back. Further pairs were relaxed only with that potential, which puts La2–Sc (3.79 Å), La1–Sc (3.77 Å), La2–Ta (3.77 Å) and La1–Ta (3.76 Å) higher, though it can misrank them."]}, "run_times": {"this_property": ["The learned potential PET-OMat, relaxations of a supercell with an antisite pair (88 atoms, 5 defect positions): 70 s on 16 vCPUs (AMD EPYC).", "r²SCAN relaxation in a fixed cell, 2 runs (88 atoms, 9 k-points, 5 steps): 84 s to 1.8 min each on 16 vCPUs (Intel Xeon).", "r²SCAN single point, 3 runs (88 atoms): from 37 s to 1.8 min (both of those: 9 k-points, spin-polarised) on 16 vCPUs, summing to 3.6 min.", "r²SCAN single point, 2 runs (22 atoms): 12 s (36 k-points) and 30 s (4×4×4 k-mesh) on 4 vCPUs (Intel Xeon).", "Together these used 2.2 vCPU-hours.", "Its runs, timed or not, include those on the perfect crystal."]}}